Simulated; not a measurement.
{"reaction": "IrH2F4 + BH3 → IrH3F3 + BH2F", "what": "Exchange of ligands in the gas: F on Ir changes places with H on the B of BH3.", "about": "One reaction of two uncharged molecules in the gas. The first is a precursor for atomic layer or chemical vapour deposition, a fragment of one or the product of its earlier exchanges, and the other a co-reactant, etchant, by-product or radical that it may meet. Such reactions run where doses overlap, and are only analogues of those on a surface. The reaction was listed by rule, so the same pair may react faster in another way, and its molecules may never have been made. Each is taken as a monomer, though some, such as BH3 and many of Al's, dimerise. Formulas show which atoms are joined, and no multiple bonds.", "method": {"program": "PySCF 2.15.1, in Gaussian basis sets with density fitting. Elements beyond Kr have scalar-relativistic core potentials, and lighter ones no relativity.", "search": "The learned potential OrbMol-v2 searched each molecule's shapes, conformers and spins. It sought the path from random guesses with the bonds half made, and by drawing the free molecules together, and followed each saddle down on both sides. Isomers of one complex are taken to interconvert freely.", "structures": "The lowest few forms of each molecule and the lowest path's saddles were relaxed in ωB97X-D3(BJ), in def2-TZVP with def2-SVP on C and H. So were that path's intermediates, and the reactants' complex and the deepest one where the potential binds them by over 34 kJ/mol, in one whole spin. That functional also gave the harmonic vibrations (by finite differences), the dipoles, the Mayer bond orders and the Hirshfeld charges, whose free atoms are spherical, spin-restricted Hartree–Fock ones.", "energies": "Single points on those structures in def2-TZVPD, with no counterpoise correction. ωB97M-V is the main method, and each molecule has the spin that is lowest in it. Open shells are unrestricted, and so is a singlet saddle, pair's complex or molecule with a partly filled d shell, where ωB97X-D3(BJ) finds that lower. Those states were tested for stability only in that functional, from which the others start. The d⁰ molecules of Cr, Ru and Os were tested too, unless a doubt says otherwise, but are taken as open shells only where all four functionals prefer that by 8 kJ/mol or more, since exact exchange favours it. Other singlet molecules are restricted and untested. r²SCAN has no exact exchange, and usually puts barriers too low. Spin–orbit coupling is left out, but for the levels of free O, OH and halogen atoms, which are from separate first-order PBE0 runs in our DFT code.", "CCSD(T)": "On restricted Hartree–Fock orbitals with a frozen core, in def2-TZVPP, plus MP2's change on going to def2-QZVPP. It isn't extrapolated to a complete basis. Transition metals' outer s and p shells, and the d shells of Ga to Br and In to I, are correlated in these valence bases with no counterpoise correction, which overbinds their saddles and complexes (by up to 26 kJ/mol, or 39%, in a few tests in MP2).", "thermal_terms": "Ideal gases at 1 bar, of rigid rotors with unscaled harmonic vibrations, each in one conformer. The entropy of modes under about 100 cm⁻¹ is damped by Grimme's formula. All the methods share these terms."}, "known_errors": ["Against measurements on small molecules, ωB97M-V missed three of our five marks. Its reaction enthalpies are off by 7 kJ/mol on average (8%) in 27 cases with no transition metal, which passed, and by 20 (24%) in 14 with one, which missed. Its 16 rates of abstraction are off threefold on average, which passed. Its 12 other rates are off twentyfold, and their changes between like cases by 106%, which missed. The worst are its only two of transition metals: Ti(NMe2)4 with NH3 is ten million times too slow, for no known reason, and Fe(CO)4 with H2, which changes spin, 20,000 times too fast. Its 20 activation energies are off by 7 kJ/mol (42%), which missed. In that order CCSD(T), which lacks that Ti case, is off by 6%, 16%, elevenfold, eightfold and 21%. Four more cases have no calculated rate. Nearly all the rates are of silanes and germanes, and none is of Mo, W, Ru, Rh or Ir, nor of an exchange between centres, a silylation, an addition to an oxo or a transfer of O.", "In 47 random cases with a rate, most of them small, a separate search from other random starts gave one over ten times higher in 1 (2%), by 300,000 times, and over ten times lower in 2.", "DFT refines only the potential's lowest saddle for a stage, unless that fails. "], "caution": "Some of these results are doubtful; see the notes after them.", "molecules": {"IrH2F4": {"spin": "doublet", "reacting_bonds": ["Ir–F 1.89 Å, order 0.82"], "charges_e": ["Ir +0.66"], "dipole_D": 2.04, "symmetry_number": 2}, "BH3": {"spin": "singlet", "reacting_bonds": ["B–H 1.20 Å, order 0.98"], "charges_e": ["B +0.18"], "dipole_D": 0.0, "symmetry_number": 6}, "IrH3F3": {"spin": "quartet", "reacting_bonds": ["Ir–H 1.58 Å, order 0.85"], "charges_e": ["Ir +0.54"], "dipole_D": 2.81, "symmetry_number": 3}, "BH2F": {"spin": "singlet", "reacting_bonds": ["B–F 1.32 Å, order 1.21"], "charges_e": ["B +0.26"], "dipole_D": 0.79, "symmetry_number": 2}}, "reaction_enthalpy_at_298_K_kJ_mol": {"ωB97M-V": -79.9, "PW6B95-D3(BJ)": -81.6, "PBE0-D3(BJ)": -88.5, "r²SCAN-D4": -96.5, "CCSD(T)": -77.6, "range": "18.9 kJ/mol, 22% of their mean size", "signs": "agree"}, "of_which_zero_point_kJ_mol": 4.2, "reaction_entropy_at_298_K_J_mol_K": 22.9, "ωB97M-V_reaction_free_energy_at_1_bar_kJ_mol": {"100 °C": -88.3, "200 °C": -90.2, "300 °C": -91.9, "400 °C": -93.6}, "paths": [{"whole_spin": "doublet", "tries": 240, "path": "None was found, which doesn't show that the reaction is slow."}, {"whole_spin": "quartet", "tries": 240, "path": "None was found, which doesn't show that the reaction is slow."}], "doubts": ["An open 5d shell has strong spin–orbit coupling, which is left out, and can move these energies by tens of kJ/mol.", "Some of these results are doubtful; see the notes after them."], "notes_on_the_results": {"caution": ["No doublet minimum was found for IrH3F3. In ωB97X-D3(BJ) every such start rearranged, the best to a form at least 206 kJ/mol lower, in which a new H–H bond has formed. So the values below are for a high-lying quartet, and not for what the pair would really form."], "doubts": ["In ωB97X-D3(BJ) IrH2F4 has a quartet form at least 32 kJ/mol lower, in which a new H–H bond has formed and a ligand has left the Ir, so it may not last.", "In ωB97X-D3(BJ) IrH3F3 has a doublet form at least 206 kJ/mol lower, in which a new H–H bond has formed, so it may not last."]}, "run_times": ["search over shapes, conformers and spins, with the learned potential OrbMol-v2, 4 runs (4 to 7 atoms): 12 to 43 s each on 4 vCPUs (AMD EPYC, Intel Xeon).", "ωB97X-D3(BJ) relaxations and vibrations, and single points in four functionals, in PySCF, 2 runs (7 atoms): 1,495 to 4,571 s each on 16 vCPUs (AMD EPYC, Intel Xeon).", "ωB97X-D3(BJ) relaxations and vibrations, and single points in four functionals, in PySCF, 2 runs (4 atoms): 14 to 30 s each on 4 vCPUs (AMD EPYC).", "search for a reaction's path, with the learned potential OrbMol-v2, 4 runs (11 atoms): 135 to 479 s each on 16 vCPUs (AMD EPYC, Intel Xeon).", "CCSD(T) in a triple-zeta basis, and MP2 in that and a quadruple-zeta one, in PySCF (7 atoms): 3,428 s on 16 vCPUs (AMD EPYC).", "CCSD(T) in a triple-zeta basis, and MP2 in that and a quadruple-zeta one, in PySCF, 2 runs (4 atoms): 5 to 11 s each on 4 vCPUs (AMD EPYC).", "CCSD(T) in a triple-zeta basis, and MP2 in that and a quadruple-zeta one, in PySCF (7 atoms): 2,019 s on 8 vCPUs (Intel Xeon)."]}